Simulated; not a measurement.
{"material": "I4₁md TaAs(101) on I4₁/amd ScPO₄(100)", "family": "metals on semiconductors and insulators", "design": {"substrate": "ScPO4", "film": "TaAs", "fit": 1}, "method": "One abrupt interface between two stoichiometric slabs in vacuum, at 0 K, with the film strained to the substrate. Indices are on the axes of each space group's standard setting. Each crystal was relaxed beforehand in r²SCAN+rVV10 in VASP. The learned potential PET-MAD ranked its faces and endings, and with D3 chose the arrangement, and but for magnetic metals and some other magnets set the film's thinning and inner displacements and each slab's far face, which DFT holds as they are. r²SCAN+rVV10 in our DFT code (PAW, 480 eV, dipole correction) relaxed up to 6 Å on each side of the interface, and the same atoms of each slab alone, for up to three pairs of endings. The values are those of the pair with the highest work of separation less the cost of its two cuts, which is the potential's less what the bare slabs gain in DFT. Band edges are those of the unstrained bulk crystals in HSE06, plus any spin–orbit shift from r²SCAN in VASP, lined up by the atoms' potentials in each slab's middle, and followed to the interface along any field there.", "check_against_measurements": {"summary": "The barriers were compared with published measurements on 249 pairs, whatever face was measured and with a pair's two barriers related by its measured gap, and were 0.45 eV off for electrons and 0.53 for holes (root mean square), with the largest misses on wide gaps. Their differences between two substrates under one metal beat predicting none, though for electrons only narrowly without the gaps of over 5 eV, but those between two metals on one substrate didn't: they were 0.44 eV off against 0.38, though 70% of those measured at 0.2 eV or more had the right sign. The works were compared with those of 62 pairs, mostly from liquid drops on ceramics or glass and then raised by 28% (the median by which the solid metals' calculated surface energies exceed their liquids' measured surface tensions), and were 0.76 J/m² too high on average, most of all on nitrides, SiC and diamond, and their differences were worse than predicting none (1.04 against 0.54 J/m²). The dipole is unchecked. Where two metals' barriers were calculated to differ by 0.65 eV or more, the measured difference was typically a third of that, so a ranking of metals is the calculation's, and may not hold in real contacts. The 25 electron barriers that were calculated at 0.6 eV or less, with 1.5 eV or more for holes, were 0.5 eV too low on average. About a fifth of the library was added after this comparison: most of its magnets, ordered alloys and semimetals, every crystal of over 24 atoms, and those with Pr, Nd or a noble gas. Eleven electron barriers with those metals, seven of them Cr's, were then 0.77 eV off, or 0.43 without Cr on BN, which was 2.2 eV too low. Three more were stopped unfinished.", "properties": {"electron barrier": {"bar": "missed, with an error in a change of substrate of 0.63 eV, against a bar of 0.40 and 1.31 for predicting no change", "least_change_taken_as_resolved": "0.65 eV"}, "hole barrier": {"bar": "missed, with an error in a change of substrate of 0.80 eV, against a bar of 0.40 and 1.71 for predicting no change", "least_change_taken_as_resolved": "0.8 eV"}}, "failed": {"a barrier's change between two metals on one substrate": "an error of 0.44 eV, against a bar of 0.40 and 0.38 for predicting no change", "work of separation": "an error in a change of 1.04 J/m², against a bar of 0.45 and 0.54 for predicting no change"}}, "known_limit": "Against measurements of liquid metals on crystals with a gap, this method's works of separation did worse than predicting no change. They are those of ideal, clean faces, and can be many times the measured ones, above all on diamond, SiC and nitrides.", "warnings": ["Nothing tests how far the two crystals would react in time, or whether this interface could be grown. Other faces, endings or oxygen contents can give very different values."], "caution": "Some of these results are doubtful; see the notes after them.", "substrate": {"formula": "ScPO4", "space_group": "I4_1/amd", "lattice_lengths_A": [6.562, 6.562, 5.797], "face": "(100)", "cells_in_the_ending": 1, "outer_planes_before_relaxing": "O₂, Sc₂P₂O₄ at 1.2 Å, O₂ at 2.4 Å", "on_the_relaxed_bare_face": "each element's outermost atom lies at a depth of 0.0 Å for O, 1.1 Å for P and 1.2 Å for Sc", "hse06_gap_eV": 6.71, "r2scan_rvv10_gap_without_spin_orbit_coupling_eV": 5.22, "spin_orbit_coupling_included": false, "bare_ionisation_energy_eV": 9.12, "bare_electron_affinity_eV": 2.41}, "film": {"formula": "TaAs", "space_group": "I4_1md", "lattice_lengths_A": [3.437, 3.437, 11.67], "face": "(101)", "cells_in_the_ending": 1, "outer_planes_before_relaxing": "As, Ta at 0.6 Å, Ta at 1.4 Å, As at 2.5 Å", "on_the_relaxed_bare_face": "each element's outermost atom lies at a depth of 0.0 Å for As and 0.8 Å for Ta", "note": "The lattice lengths are the unstrained crystal's, and the bare levels the strained film's.", "bare_work_function_eV": 4.61}, "fit": "4 cells of TaAs(101) on 2 of ScPO₄(100), with [010] along [010], in 76.1 Å² and 208 atoms; the film is strained by −4.5% and −4.7% in the plane and +3.7% along its normal", "values": {"electron_barrier_eV": 1.95, "hole_barrier_eV": 4.76, "work_of_separation_J_per_m2": 1.19, "shortest_distance_across_A": 2.19, "interface_dipole_eV": 0.25}, "standard_errors": {}, "definitions": {"electron_barrier_eV": "The substrate's conduction edge less the Fermi level.", "hole_barrier_eV": "The Fermi level less the substrate's valence edge.", "work_of_separation_J_per_m2": "The energy to part the interface into two relaxed slabs, with the film still strained.", "shortest_distance_across_A": "The shortest distance between an atom of the substrate and one of the film.", "interface_dipole_eV": "How far joining raises the film's levels against the substrate's, from where a common vacuum level puts them."}, "search": ["the learned potential PET-MAD, with D3's dispersion, relaxed 32 placings of 2 pairs of endings, and has a work of separation of 1.38 J/m² for this one", "ScPO₄ ends, before relaxing and in one cell of its face, in O₂, Sc₂P₂O₄ at 1.2 Å, O₂ at 2.4 Å", "TaAs ends, before relaxing and in one cell of its face, in As, Ta at 0.6 Å, Ta at 1.4 Å, As at 2.5 Å"], "other_endings": ["in the same DFT with TaAs ending in As, As at 0.8 Å, Ta at 1.4 Å, Ta at 2.2 Å, which ranks 0.94 J/m² behind: electron barrier 3.63 eV, hole barrier 3.08 eV, dipole −0.62 eV and work of separation 0.46 J/m², with a bare work function of 5.43 eV for TaAs and As–O nearest across (its joined cell's furthest atom, of As, moved 0.23 Å)"], "bonding": "shortest distance across 2.19 Å (Ta–O, the film's atom first); contacts within 1.17 times their covalent radii and 0.7 Å of both atoms' shortest: Ta–O 5.3 per nm² at 2.19–2.20 Å, As–Sc 5.3 per nm² at 2.90–2.98 Å", "structure": {"cell_A": [[0.0, 6.562, 0.0], [-11.595, 0.0, 0.0], [0.0, 0.0, 48.0]], "symbols": "O O Sc Sc P P O O O O O O O O Sc Sc P P O O O O O O O O Sc Sc P P O O O O O O O O Sc Sc P P O O O O O O O O Sc Sc P P O O O O O O O O Sc Sc P P O O O O O O O O Sc Sc P P O O O O O O O O Sc Sc P P O O O O O O O O Sc Sc P P O O O O O O O O Sc Sc P P O O O O O O O O Sc Sc P P O O O O O O O O Sc Sc P P O O O O O O As Ta Ta As As Ta Ta As As Ta Ta As As Ta Ta As As Ta Ta As As Ta Ta As As Ta Ta As As Ta Ta As As Ta Ta As As Ta Ta As As Ta Ta As As Ta Ta As As Ta Ta As As Ta Ta As As Ta Ta As As Ta Ta As", "substrate_atoms": 144, "positions_from_the_learned_potential_A": [[-1.05, 3.28, 7.37], [-0.4, 0.0, 7.37], [-4.44, 6.56, 8.61], [-2.81, 3.28, 8.61], [-5.8, 3.28, 8.45], [-1.45, 6.56, 8.45], [-4.78, 2.11, 8.44], [-2.47, 1.17, 8.44], [-4.78, 4.45, 8.44], [-2.47, 5.39, 8.44], [-0.54, 6.56, 9.74], [-0.91, 3.28, 9.74], [-3.89, 6.56, 10.64], [-3.36, 3.28, 10.64], [-1.43, 3.28, 11.81], [-5.82, 0.0, 11.81], [-2.9, 6.56, 11.82], [-4.34, 3.28, 11.83], [-1.93, 5.37, 11.82], [-5.31, 4.47, 11.83], [-1.93, 1.19, 11.82], [-5.32, 2.09, 11.82], [-3.38, 3.28, 13.01], [-3.87, 0.0, 13.01], [-0.97, 3.28, 13.92], [-0.48, 0.0, 13.92], [-4.35, 0.0, 15.11], [-2.9, 3.28, 15.11], [-5.8, 3.28, 15.11], [-1.45, 0.0, 15.11], [-4.83, 2.1, 15.11], [-2.42, 1.19, 15.11], [-4.83, 4.47, 15.11], [-2.42, 5.38, 15.11], [-0.48, 0.0, 16.29], [-0.97, 3.28, 16.29], [-3.87, 0.0, 17.2], [-3.38, 3.28, 17.2], [-1.45, 3.28, 18.39], [-5.8, 0.0, 18.39], [-2.9, 0.0, 18.39], [-4.35, 3.28, 18.39], [-1.93, 5.38, 18.39], [-5.32, 4.47, 18.39], [-1.93, 1.19, 18.39], [-5.32, 2.1, 18.39], [-3.38, 3.28, 19.57], [-3.87, 0.0, 19.57], [-0.97, 3.28, 20.48], [-0.48, 0.0, 20.48], [-4.34, 0.0, 21.62], [-2.9, 3.27, 21.61], [-5.8, 3.29, 21.66], [-1.45, 6.56, 21.66], [-4.84, 2.09, 21.7], [-2.44, 1.18, 21.67], [-4.81, 4.46, 21.69], [-2.42, 5.37, 21.7], [-0.48, 0.03, 22.86], [-1.0, 3.23, 22.84], [-3.86, 0.03, 23.83], [-3.33, 3.17, 23.81], [-1.45, 3.18, 24.88], [-5.78, 0.01, 24.88], [-2.88, 6.43, 25.0], [-4.38, 3.2, 24.91], [-1.94, 5.24, 24.89], [-5.28, 4.45, 24.81], [-1.9, 1.06, 25.09], [-5.42, 2.08, 24.83], [-3.55, 3.03, 26.21], [-3.83, 6.27, 26.21], [-6.85, 3.28, 7.37], [-6.19, 0.0, 7.37], [-10.24, 6.56, 8.61], [-8.6, 3.28, 8.61], [-0.0, 3.28, 8.45], [-7.24, 6.56, 8.45], [-10.58, 2.11, 8.44], [-8.27, 1.17, 8.44], [-10.58, 4.45, 8.44], [-8.27, 5.39, 8.44], [-6.34, 6.56, 9.74], [-6.7, 3.28, 9.74], [-9.68, 6.56, 10.64], [-9.16, 3.28, 10.64], [-7.22, 3.28, 11.81], [-0.02, 0.0, 11.81], [-8.7, 6.56, 11.82], [-10.14, 3.28, 11.83], [-7.73, 5.37, 11.82], [-11.11, 4.47, 11.83], [-7.73, 1.19, 11.82], [-11.11, 2.09, 11.82], [-9.17, 3.28, 13.01], [-9.67, 0.0, 13.01], [-6.77, 3.28, 13.92], [-6.27, 0.0, 13.92], [-10.15, 0.0, 15.11], [-8.7, 3.28, 15.11], [0.0, 3.28, 15.11], [-7.25, 0.0, 15.11], [-10.62, 2.1, 15.11], [-8.22, 1.19, 15.11], [-10.62, 4.47, 15.11], [-8.22, 5.38, 15.11], [-6.27, 0.0, 16.29], [-6.77, 3.28, 16.29], [-9.67, 0.0, 17.2], [-9.17, 3.28, 17.2], [-7.25, 3.28, 18.39], [0.0, 0.0, 18.39], [-8.7, 0.0, 18.39], [-10.15, 3.28, 18.39], [-7.72, 5.38, 18.39], [-11.12, 4.47, 18.39], [-7.72, 1.19, 18.39], [-11.12, 2.1, 18.39], [-9.17, 3.28, 19.57], [-9.67, 0.0, 19.57], [-6.77, 3.28, 20.48], [-6.27, 0.0, 20.48], [-10.14, 0.0, 21.62], [-8.7, 3.29, 21.61], [-0.0, 3.27, 21.66], [-7.25, 0.0, 21.66], [-10.61, 2.1, 21.69], [-8.22, 1.19, 21.7], [-10.64, 4.47, 21.7], [-8.24, 5.39, 21.66], [-6.28, 6.54, 22.86], [-6.79, 3.33, 22.84], [-9.66, 6.53, 23.83], [-9.12, 3.4, 23.81], [-7.25, 3.38, 24.88], [-11.58, 6.56, 24.89], [-8.68, 0.13, 25.0], [-10.18, 3.37, 24.91], [-7.69, 5.51, 25.09], [-11.21, 4.49, 24.83], [-7.74, 1.32, 24.89], [-11.08, 2.12, 24.81], [-9.34, 3.54, 26.21], [-9.63, 0.29, 26.21], [-1.12, 5.76, 40.63], [-4.82, 0.82, 39.26], [-1.48, 0.83, 38.58], [-3.34, 5.74, 37.92], [-0.22, 5.75, 37.06], [-3.72, 0.82, 35.91], [-0.56, 0.83, 35.12], [-2.37, 5.75, 34.45], [-10.84, 5.75, 33.67], [-2.77, 0.82, 32.49], [-11.18, 0.81, 31.71], [-1.41, 5.74, 31.08], [-4.07, 0.88, 30.21], [-1.73, 0.82, 29.13], [-4.31, 5.84, 28.24], [-0.46, 5.69, 27.6], [-6.91, 0.83, 40.63], [-10.62, 2.46, 39.26], [-7.28, 2.47, 38.58], [-9.14, 0.82, 37.92], [-6.01, 0.83, 37.06], [-9.52, 2.47, 35.91], [-6.36, 2.47, 35.12], [-8.17, 0.82, 34.45], [-5.05, 0.82, 33.67], [-8.57, 2.47, 32.49], [-5.38, 2.48, 31.72], [-7.2, 0.83, 31.08], [-9.88, 2.43, 30.22], [-7.56, 2.46, 29.13], [-10.11, 0.73, 28.24], [-6.25, 0.88, 27.6], [-1.12, 2.47, 40.63], [-4.82, 4.1, 39.26], [-1.48, 4.11, 38.58], [-3.34, 2.46, 37.92], [-0.22, 2.47, 37.06], [-3.72, 4.11, 35.91], [-0.56, 4.11, 35.12], [-2.37, 2.46, 34.45], [-10.84, 2.47, 33.67], [-2.77, 4.1, 32.49], [-11.18, 4.1, 31.72], [-1.41, 2.46, 31.08], [-4.09, 4.14, 30.22], [-1.76, 4.11, 29.13], [-4.25, 2.59, 28.21], [-0.49, 2.47, 27.57], [-6.91, 4.12, 40.63], [-10.62, 5.74, 39.26], [-7.28, 5.75, 38.58], [-9.14, 4.1, 37.92], [-6.01, 4.11, 37.06], [-9.52, 5.75, 35.91], [-6.36, 5.75, 35.12], [-8.17, 4.11, 34.45], [-5.05, 4.11, 33.67], [-8.57, 5.75, 32.49], [-5.38, 5.76, 31.71], [-7.2, 4.11, 31.08], [-9.87, 5.7, 30.2], [-7.53, 5.75, 29.13], [-10.05, 3.97, 28.21], [-6.29, 4.1, 27.57]], "relaxed_positions_A": [[-1.05, 3.28, 7.37], [-0.4, 0.0, 7.37], [-4.44, 6.56, 8.61], [-2.81, 3.28, 8.61], [-5.8, 3.28, 8.45], [-1.45, 6.56, 8.45], [-4.78, 2.11, 8.44], [-2.47, 1.17, 8.44], [-4.78, 4.45, 8.44], [-2.47, 5.39, 8.44], [-0.54, 6.56, 9.74], [-0.91, 3.28, 9.74], [-3.89, 6.56, 10.64], [-3.36, 3.28, 10.64], [-1.43, 3.28, 11.81], [-5.82, 0.0, 11.81], [-2.9, 6.56, 11.82], [-4.34, 3.28, 11.83], [-1.93, 5.37, 11.82], [-5.31, 4.47, 11.83], [-1.93, 1.19, 11.82], [-5.32, 2.09, 11.82], [-3.38, 3.28, 13.01], [-3.87, 0.0, 13.01], [-0.97, 3.28, 13.92], [-0.48, 0.0, 13.92], [-4.35, 0.0, 15.11], [-2.9, 3.28, 15.11], [-5.8, 3.28, 15.11], [-1.45, 0.0, 15.11], [-4.83, 2.1, 15.11], [-2.42, 1.19, 15.11], [-4.83, 4.47, 15.11], [-2.42, 5.38, 15.11], [-0.48, 0.0, 16.29], [-0.97, 3.28, 16.29], [-3.87, 0.0, 17.2], [-3.38, 3.28, 17.2], [-1.45, 3.28, 18.39], [-5.8, 0.0, 18.39], [-2.9, 0.0, 18.39], [-4.35, 3.28, 18.39], [-1.93, 5.38, 18.39], [-5.32, 4.47, 18.39], [-1.93, 1.19, 18.39], [-5.32, 2.1, 18.39], [-3.38, 3.28, 19.57], [-3.87, 0.0, 19.57], [-0.97, 3.28, 20.48], [-0.48, 0.0, 20.48], [-4.35, -0.0, 21.68], [-2.9, 3.27, 21.67], [-5.8, 3.29, 21.68], [-1.45, 6.56, 21.67], [-4.84, 2.09, 21.69], [-2.44, 1.18, 21.66], [-4.81, 4.46, 21.68], [-2.43, 5.37, 21.68], [-0.48, 0.02, 22.86], [-1.0, 3.24, 22.84], [-3.86, 0.04, 23.8], [-3.33, 3.17, 23.79], [-1.47, 3.18, 24.95], [-5.78, 0.01, 24.95], [-2.89, 6.44, 24.98], [-4.39, 3.21, 24.9], [-1.95, 5.25, 24.89], [-5.29, 4.45, 24.8], [-1.9, 1.06, 25.06], [-5.42, 2.08, 24.83], [-3.53, 3.06, 26.18], [-3.87, 6.31, 26.16], [-6.85, 3.28, 7.37], [-6.19, 0.0, 7.37], [-10.24, 6.56, 8.61], [-8.6, 3.28, 8.61], [-0.0, 3.28, 8.45], [-7.24, 6.56, 8.45], [-10.58, 2.11, 8.44], [-8.27, 1.17, 8.44], [-10.58, 4.45, 8.44], [-8.27, 5.39, 8.44], [-6.34, 6.56, 9.74], [-6.7, 3.28, 9.74], [-9.68, 6.56, 10.64], [-9.16, 3.28, 10.64], [-7.22, 3.28, 11.81], [-0.02, 0.0, 11.81], [-8.7, 6.56, 11.82], [-10.14, 3.28, 11.83], [-7.73, 5.37, 11.82], [-11.11, 4.47, 11.83], [-7.73, 1.19, 11.82], [-11.11, 2.09, 11.82], [-9.17, 3.28, 13.01], [-9.67, 0.0, 13.01], [-6.77, 3.28, 13.92], [-6.27, 0.0, 13.92], [-10.15, 0.0, 15.11], [-8.7, 3.28, 15.11], [0.0, 3.28, 15.11], [-7.25, 0.0, 15.11], [-10.62, 2.1, 15.11], [-8.22, 1.19, 15.11], [-10.62, 4.47, 15.11], [-8.22, 5.38, 15.11], [-6.27, 0.0, 16.29], [-6.77, 3.28, 16.29], [-9.67, 0.0, 17.2], [-9.17, 3.28, 17.2], [-7.25, 3.28, 18.39], [0.0, 0.0, 18.39], [-8.7, 0.0, 18.39], [-10.15, 3.28, 18.39], [-7.72, 5.38, 18.39], [-11.12, 4.47, 18.39], [-7.72, 1.19, 18.39], [-11.12, 2.1, 18.39], [-9.17, 3.28, 19.57], [-9.67, 0.0, 19.57], [-6.77, 3.28, 20.48], [-6.27, 0.0, 20.48], [-10.15, 0.0, 21.68], [-8.69, 3.29, 21.67], [-0.0, 3.27, 21.68], [-7.25, 0.0, 21.67], [-10.61, 2.1, 21.68], [-8.22, 1.19, 21.68], [-10.63, 4.47, 21.69], [-8.24, 5.38, 21.65], [-6.28, 6.55, 22.86], [-6.8, 3.32, 22.84], [-9.66, 6.53, 23.8], [-9.13, 3.39, 23.79], [-7.26, 3.38, 24.95], [-11.57, 6.55, 24.95], [-8.69, 0.12, 24.98], [-10.19, 3.36, 24.9], [-7.7, 5.5, 25.07], [-11.22, 4.49, 24.83], [-7.75, 1.32, 24.89], [-11.09, 2.12, 24.8], [-9.33, 3.51, 26.18], [-9.66, 0.25, 26.16], [-1.07, 5.75, 40.68], [-4.77, 0.82, 39.31], [-1.43, 0.83, 38.63], [-3.29, 5.74, 37.97], [-0.17, 5.75, 37.11], [-3.67, 0.82, 35.96], [-0.51, 0.82, 35.17], [-2.32, 5.74, 34.5], [-10.79, 5.74, 33.72], [-2.72, 0.82, 32.52], [-11.14, 0.8, 31.74], [-1.37, 5.73, 31.1], [-4.03, 0.89, 30.23], [-1.71, 0.79, 29.14], [-4.24, 5.88, 28.27], [-0.39, 5.67, 27.67], [-6.86, 0.83, 40.68], [-10.57, 2.46, 39.31], [-7.23, 2.47, 38.63], [-9.09, 0.82, 37.97], [-5.96, 0.83, 37.11], [-9.47, 2.46, 35.96], [-6.31, 2.47, 35.17], [-8.12, 0.82, 34.5], [-4.99, 0.82, 33.72], [-8.52, 2.47, 32.52], [-5.34, 2.48, 31.75], [-7.17, 0.84, 31.1], [-9.84, 2.41, 30.23], [-7.52, 2.49, 29.14], [-10.04, 0.69, 28.27], [-6.19, 0.9, 27.68], [-1.07, 2.47, 40.68], [-4.77, 4.1, 39.31], [-1.43, 4.11, 38.63], [-3.29, 2.46, 37.97], [-0.17, 2.47, 37.11], [-3.67, 4.1, 35.96], [-0.51, 4.11, 35.17], [-2.32, 2.46, 34.5], [-10.79, 2.46, 33.72], [-2.72, 4.1, 32.52], [-11.14, 4.08, 31.75], [-1.37, 2.45, 31.09], [-4.04, 4.16, 30.23], [-1.73, 4.07, 29.14], [-4.19, 2.62, 28.23], [-0.43, 2.43, 27.64], [-6.86, 4.11, 40.68], [-10.57, 5.74, 39.31], [-7.23, 5.75, 38.63], [-9.09, 4.1, 37.97], [-5.96, 4.11, 37.11], [-9.47, 5.74, 35.96], [-6.31, 5.75, 35.17], [-8.12, 4.1, 34.5], [-4.99, 4.1, 33.72], [-8.52, 5.75, 32.52], [-5.34, 5.77, 31.74], [-7.16, 4.12, 31.09], [-9.83, 5.68, 30.23], [-7.51, 5.78, 29.14], [-9.99, 3.95, 28.23], [-6.23, 4.14, 27.64]], "largest_force_eV_per_A": 0.051}, "notes_on_the_results": {"warnings": ["TaAs has few states at its Fermi level, which its faces, strain or doping can therefore move, and it's calculated without spin–orbit coupling."]}, "run_times": ["structure search with the learned potential PET-MAD and D3 (208 atoms): 424 s on 16 vCPUs (Intel Xeon).", "r²SCAN+rVV10 potentials and edges of a bulk crystal in our DFT code (12 atoms): 5 s on 16 vCPUs (AMD EPYC).", "HSE06 band edges of a bulk crystal in our DFT code (12 atoms): 14 s on 16 vCPUs (AMD EPYC).", "r²SCAN+rVV10 relaxation of a slab in our DFT code, 5 runs (64 to 208 atoms): 120 to 2,449 s each on 16 vCPUs (Intel Xeon).", "r²SCAN+rVV10 single point of a slab in our DFT code, 2 runs (208 atoms): 568 to 600 s each on 60 vCPUs (Intel Xeon).", "r²SCAN+rVV10 single point of a slab in our DFT code, 3 runs (64 to 144 atoms): 152 to 555 s each on 16 vCPUs (Intel Xeon)."]}